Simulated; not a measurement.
{"property": "segregation of a dopant, solute or vacancy to a planar fault", "host": "Si", "host_structure": "diamond-cubic", "fault": "intrinsic stacking fault on (1 1 1)", "guest": "interstitial Na, at a charge of +1", "series": ["Interstitials at the intrinsic stacking fault on (1 1 1) in diamond-cubic Si"], "definition": "A segregation energy is that of the cell with the guest at a site, less that with it at the reference, 11.4 Å from the fault's middle. A negative one means that the fault binds the guest. The cell has a uniform background of opposite charge, and no free carriers. The record is for this charge alone, which needn't be the stable one.", "method": "r²SCAN in VASP 6.6.1, with plane waves and PAW, in a fixed periodic cell of 192 sites, in which the faults lie 25 Å apart and the guest 13.3 Å from its images. The learned potential PET-MAD, which knows no charge, relaxed 17 starts, in the empty spheres and bonds near the fault and far from it. r²SCAN relaxed every atom from 12 starts, among them the potential's lowest forms, shaken and without symmetry. It took the PAW files Si and Na_pv, and our own optimiser moved the atoms. Any Bader charges are critic2's, on VASP's grid, and any moments are within the PAW spheres. The plane waves had a cutoff of 350 eV, with Gaussian smearing of 0.01 eV, and energies are taken to zero width. The k-mesh was 2×2×1, shifted off Γ. Each final structure was run with and without spin, unless it had closed shells and a gap of over 0.4 eV, and the lower state kept. HSE06 and PBEsol repeated the main sites as single points on r²SCAN's structures, at 350 and 350 eV. The structures were scaled by 0.999 for PBEsol, which brings the pure host to that functional's own volume. HSE06 began from r²SCAN's spin, at the one k-point (¼, ¼, ¼) and with a coarser grid for the orbitals, and its energies add r²SCAN's change from those to its own mesh and grid. There is no spin–orbit coupling, and no vibration or temperature. Neighbours are listed out to 2.87 Å, or to 1.22 times the nearest one's distance if that is more. The clean fault's and the perfect crystal's values are from smaller cells, with their own meshes and cutoffs. VASP's warning BRMIX is harmless where it comes from starting a charged cell with neutral atoms' densities.", "known_errors": "No segregation energy has been checked against a measurement. Wider or longer cells moved ten guests' energies by 0.003 eV (3%) on average, and at most by 0.019. A search with about three times the starts, and harder shakes, changed one of 32 cases drawn at random by over 0.01 eV: an interstitial H, by 0.08. None of those guests had a lone pair. Any checks and tests that are quoted were made in another program, our DFT code, on like cells. On 33 cases in semiconductors, the two programs' segregation energies differed on average by 0.005 eV (2%) in r²SCAN and 0.004 (2%) in HSE06, and at most by 0.04 of 1.5 eV.", "segregation_energy_on_the_lowest_site_found_in_the_fault's_own_layers_eV": {"r2SCAN": -0.73, "HSE06": -0.713, "PBEsol": -0.702}, "agreement": "The methods agree on the sign. They span 0.028, or 4% of their mean size.", "sites": [{"height_ang": -1.58, "segregation_energy_eV": {"r2SCAN": -0.73, "HSE06": -0.713, "PBEsol": -0.702}, "r2SCAN": {"neighbours_ang": "6 Si at 2.629, 6 Si at 2.989", "bader_charge_e": 0.8, "gap_on_a_mesh_that_misses_the_band_edges_eV": 1.0}}, {"height_ang": -4.35, "segregation_energy_eV": {"r2SCAN": -0.012}, "r2SCAN": {"neighbours_ang": "1 Si at 2.500, 3 Si at 2.505, 3 Si at 2.772, 3 Si at 2.781", "bader_charge_e": 0.8, "gap_on_a_mesh_that_misses_the_band_edges_eV": 0.97}}, {"height_ang": -5.11, "segregation_energy_eV": {"r2SCAN": -0.008}, "r2SCAN": {"neighbours_ang": "1 Si at 2.498, 3 Si at 2.507, 3 Si at 2.767, 3 Si at 2.784", "bader_charge_e": 0.8, "gap_on_a_mesh_that_misses_the_band_edges_eV": 0.97}}, {"height_ang": -10.64, "segregation_energy_eV": {"r2SCAN": 0.001}, "r2SCAN": {"neighbours_ang": "1 Si at 2.498, 3 Si at 2.506, 3 Si at 2.769, 3 Si at 2.783", "bader_charge_e": 0.8, "gap_on_a_mesh_that_misses_the_band_edges_eV": 0.92}}, {"height_ang": -11.39, "role": "the reference", "stands_at_eV": 0.0, "r2SCAN": {"neighbours_ang": "1 Si at 2.499, 3 Si at 2.506, 3 Si at 2.770, 3 Si at 2.782", "bader_charge_e": 0.8, "gap_on_a_mesh_that_misses_the_band_edges_eV": 0.91}}], "clean_fault_r2SCAN": {"energy_mJ_per_m2": 55.2, "expansion_along_the_normal_ang": 0.042, "volume_for_each_site_ang3": 20.16}, "perfect_crystal_r2SCAN": {"space_group": "Fd-3m (227)", "unstrained_cell_to_which_the_indices_refer": {"a_ang": 5.44, "b_ang": 5.44, "c_ang": 5.44, "alpha": 90.0, "beta": 90.0, "gamma": 90.0}, "bulk_modulus_at_fixed_shape_and_sites_GPa": 98, "unstrained_gap_on_its_own_denser_mesh_eV": 0.78}, "structures_r2SCAN": {"about": "The atoms are those nearest the guest, in Å from it, with z along the fault's normal.", "cell_ang": [[11.54, -6.663, 0.0], [0.0, 13.325, 0.0], [0.0, 0.0, 25.168]], "at_a_height_of_-1.58_ang": ["Na 0.000 0.000 0.000", "Si -2.016 1.164 1.218", "Si 0.001 -2.330 1.217", "Si 2.018 1.163 1.217", "Si -2.015 1.163 -1.225", "Si 2.015 1.162 -1.225", "Si 0.001 -2.328 -1.225", "Si -1.935 -1.119 1.982", "Si 0.001 2.235 1.982", "Si -1.936 -1.119 -1.985", "Si 0.000 2.236 -1.986", "Si 1.938 -1.120 1.982", "Si 1.937 -1.119 -1.986"], "at_the_reference": ["Na 0.000 0.000 0.000", "Si 0.000 0.001 2.499", "Si 0.000 -2.357 -0.847", "Si -2.042 1.180 -0.847", "Si 2.042 1.180 -0.847", "Si 0.000 -2.266 1.592", "Si -1.962 1.135 1.592", "Si 1.963 1.135 1.592", "Si -1.959 -1.130 -1.619", "Si 1.959 -1.130 -1.619", "Si 0.000 2.264 -1.619"]}, "run_times": ["r²SCAN relaxation of the perfect crystal, in VASP (2 atoms): 40 s on 16 vCPUs (AMD EPYC).", "r²SCAN relaxation of a fault, with single points of it and of the perfect crystal, in VASP (16 atoms): 158 s on 32 vCPUs (AMD EPYC).", "a search of a guest's sites and forms on the learned potential PET-MAD (192 atoms): 119 s on 16 vCPUs (Intel Xeon).", "r²SCAN runs of the wide cell without a guest, in VASP, 2 runs (192 atoms): 430 to 1,831 s each on 32 vCPUs (AMD EPYC, Intel Xeon).", "r²SCAN relaxation and single point of a guest at one site, in VASP, 12 runs (193 atoms): 1,341 to 7,277 s each on 32 vCPUs (AMD EPYC, Intel Xeon).", "HSE06 single points on r²SCAN's structures, in VASP, 2 runs (193 atoms): 1,291 to 1,422 s each on 32 vCPUs (AMD EPYC).", "PBEsol search for the perfect crystal's volume, in VASP (2 atoms): 10 s on 16 vCPUs (Intel Xeon).", "PBEsol single points on r²SCAN's structures, in VASP, 2 runs (193 atoms): 219 to 225 s each on 32 vCPUs (AMD EPYC)."]}